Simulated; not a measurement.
{"material": "I-4 BPO₄(100) on P-4m2 Ga₂AsP(112) [zincblende (110)]", "family": "junctions of semiconductors and insulators", "design": {"substrate": "Ga2AsP", "film": "BPO4", "fit": 1}, "method": "One abrupt interface between two stoichiometric slabs in vacuum, at 0 K, with the film strained to the substrate. Indices are on the axes of each space group's standard setting. Each crystal was relaxed beforehand in r²SCAN+rVV10 in VASP. The learned potential PET-MAD ranked its faces and endings, and with D3 chose the arrangement, and but for magnetic metals and some other magnets set the film's thinning and inner displacements and each slab's far face, which DFT holds as they are. r²SCAN+rVV10 in our DFT code (PAW, 480 eV, dipole correction) relaxed up to 6 Å on each side of the interface, and the same atoms of each slab alone, for up to three pairs of endings. The values are those of the pair with the highest work of separation less the cost of its two cuts, which is the potential's less what the bare slabs gain in DFT. Band edges are those of the unstrained bulk crystals in HSE06, plus any spin–orbit shift from r²SCAN in VASP, lined up by the atoms' potentials in each slab's middle, and followed to the interface along any field there.", "check_against_measurements": {"summary": "The valence offsets were compared with published measurements on 103 pairs, whatever face was measured, and the conduction offsets on 40, many of them derived from measured gaps. They were 0.91 and 0.93 eV off (root mean square). Half of the valence offsets were within 0.38 eV, but 19 missed by over 1 eV, and the worst by 3.9 eV. Sorted afterwards, those with a face that is said to be made neutral by a partly filled plane, or with a warning of a field, did no better than predicting no change, and those with a gap of over 6 eV were about 1.2 eV off. The work and the dipole are unchecked. About a fifth of the library was added after this comparison: most of its magnets, ordered alloys and semimetals, every crystal of over 24 atoms, and those with Pr, Nd or a noble gas.", "properties": {"valence offset": {"bar": "missed, with a mean error in a change of 0.92 eV, against a bar of 0.35 and 1.76 for predicting no change", "least_change_taken_as_resolved": "0.95 eV"}, "conduction offset": {"bar": "missed, with a mean error in a change of 0.70 eV, against a bar of 0.35 and 1.42 for predicting no change", "least_change_taken_as_resolved": "0.95 eV"}}}, "known_limit": "Our DFT code often warns that a k-mesh, which is shifted off Γ, lacks the crystal's symmetry. For 107 bulk crystals with that warning, the HSE06 gaps were within 0.1 eV of VASP's. Its effect on the slabs is untested.", "warnings": ["Ga₂AsP is a small ordered cell, which stands for a crystal whose mixed atoms are usually disordered. Its gap and band edges may differ from a random one's by a few tenths of an eV.", "Nothing tests how far the two crystals would react in time, or whether this interface could be grown. Other faces, endings or oxygen contents can give very different values."], "caution": "Some of these results are doubtful; see the notes after them.", "substrate": {"formula": "Ga2AsP", "space_group": "P-4m2", "lattice_lengths_A": [3.912, 3.912, 5.561], "face": "(112)", "cells_in_the_ending": 1, "outer_planes_before_relaxing": "Ga₂AsP, Ga₂AsP at 2.0 Å", "on_the_relaxed_bare_face": "each element's outermost atom lies at a depth of 0.0 Å for As, 0.1 Å for P and 0.7 Å for Ga", "hse06_gap_eV": 1.76, "r2scan_rvv10_gap_without_spin_orbit_coupling_eV": 1.45, "spin_orbit_coupling_included": true, "bare_ionisation_energy_eV": 5.39, "bare_electron_affinity_eV": 3.63}, "film": {"formula": "BPO4", "space_group": "I-4", "lattice_lengths_A": [4.308, 4.308, 6.648], "face": "(100)", "cells_in_the_ending": 1, "outer_planes_before_relaxing": "O, O at 0.5 Å, BP at 1.1 Å, O at 1.7 Å (the cut goes through a plane of O₂, and leaves it partly filled, with O)", "on_the_relaxed_bare_face": "each element's outermost atom lies at a depth of 0.0 Å for O, 1.0 Å for P and 1.4 Å for B", "note": "The lattice lengths are the unstrained crystal's, and the bare levels the strained film's.", "hse06_gap_eV": 9.64, "r2scan_rvv10_gap_without_spin_orbit_coupling_eV": 8.28, "spin_orbit_coupling_included": false, "bare_ionisation_energy_eV": 11.62, "bare_electron_affinity_eV": 1.98}, "fit": "3 cells of BPO₄(100) on 2 of Ga₂AsP(112), with [011] along [11-1], in 86.8 Å² and 258 atoms; the film is strained by +4.9% and −3.8% in the plane and +0.7% along its normal", "values": {"valence_offset_eV": -6.34, "conduction_offset_eV": 1.54, "work_of_separation_J_per_m2": 0.14, "shortest_distance_across_A": 3.08, "interface_dipole_eV": -0.11, "alignment": "straddling (type I), with the lower conduction edge in Ga₂AsP and the higher valence edge in Ga₂AsP"}, "standard_errors": {}, "definitions": {"valence_offset_eV": "The film's valence edge less the substrate's.", "conduction_offset_eV": "The film's conduction edge less the substrate's.", "work_of_separation_J_per_m2": "The energy to part the interface into two relaxed slabs, with the film still strained.", "shortest_distance_across_A": "The shortest distance between an atom of the substrate and one of the film.", "interface_dipole_eV": "How far joining raises the film's levels against the substrate's, from where a common vacuum level puts them."}, "search": ["the learned potential PET-MAD, with D3's dispersion, relaxed 32 placings, and has a work of separation of 0.27 J/m² for this one", "Ga₂AsP ends, before relaxing and in one cell of its face, in Ga₂AsP, Ga₂AsP at 2.0 Å", "BPO₄ ends, before relaxing and in one cell of its face, in O, O at 0.5 Å, BP at 1.1 Å, O at 1.7 Å (the cut goes through a plane of O₂, and leaves it partly filled, with O)", "Ga₂AsP's indices are on its ordered cell's axes, and its (112) is the (110) face of its parent zincblende"], "other_endings": [], "bonding": "shortest distance across 3.08 Å (O–Ga, the film's atom first); contacts within 1.17 times their covalent radii and 0.7 Å of both atoms' shortest: none", "structure": {"cell_A": [[0.0, 7.845, 0.0], [-11.065, 0.0, 0.0], [0.0, 0.0, 57.6]], "symbols": "Ga As P Ga Ga As P Ga Ga As P Ga Ga As P Ga Ga As P Ga Ga As P Ga Ga As P Ga Ga As P Ga Ga As P Ga Ga As P Ga Ga As P Ga Ga As P Ga Ga As P Ga Ga As P Ga Ga As P Ga Ga As P Ga Ga As P Ga Ga As P Ga Ga As P Ga Ga As P Ga Ga As P Ga Ga As P Ga Ga As P Ga Ga As P Ga O O B P O O O O B P O O O O B P O O O O B P O O O O B P O O O O B P O O O O B P O O O O B P O O O O B P O O O O B P O O O O B P O O O O B P O O O O B P O O O O B P O O O O B P O O O O B P O O O O B P O O O O B P O O O O B P O O O O B P O O O O B P O O O O B P O O O O B P O O O O B P O O O O B P O O O O B P O O O O B P O O", "substrate_atoms": 96, "positions_from_the_learned_potential_A": [[-3.71, 3.82, 7.41], [-2.58, 5.83, 6.73], [-2.62, 1.84, 6.85], [-3.8, 7.78, 7.44], [-1.37, 1.84, 8.87], [-5.54, 3.85, 8.96], [-5.54, 7.76, 9.0], [-1.41, 5.85, 8.91], [-4.12, 7.74, 10.92], [-2.74, 1.89, 10.92], [-2.75, 5.8, 10.91], [-4.15, 3.88, 10.97], [-1.38, 5.77, 12.85], [-5.53, 7.76, 12.89], [-5.53, 3.84, 12.89], [-1.38, 1.92, 12.92], [-4.15, 3.82, 14.81], [-2.77, 5.81, 14.85], [-2.77, 1.89, 14.85], [-4.15, 7.81, 14.88], [-1.38, 1.87, 16.77], [-5.53, 3.86, 16.81], [-5.53, 7.78, 16.81], [-1.38, 5.86, 16.84], [-4.15, 7.76, 18.74], [-2.77, 1.91, 18.77], [-2.77, 5.83, 18.77], [-4.15, 3.91, 18.8], [-1.38, 5.81, 20.7], [-5.53, 7.8, 20.73], [-5.53, 3.88, 20.73], [-1.38, 1.96, 20.76], [-4.15, 3.86, 22.66], [-2.77, 5.85, 22.69], [-2.77, 1.93, 22.69], [-4.15, 0.0, 22.73], [-1.35, 1.88, 24.61], [-5.52, 3.89, 24.65], [-5.56, 7.82, 24.62], [-1.34, 5.88, 24.65], [-4.21, 7.77, 26.58], [-2.78, 1.9, 26.56], [-2.81, 5.87, 26.5], [-4.13, 3.91, 26.67], [-1.11, 5.92, 28.08], [-5.29, 7.76, 28.73], [-5.28, 3.81, 28.7], [-0.99, 1.98, 28.19], [-9.24, 3.82, 7.41], [-8.11, 5.83, 6.73], [-8.15, 1.84, 6.85], [-9.33, 7.78, 7.44], [-6.9, 1.84, 8.87], [-0.01, 3.85, 8.96], [-0.0, 7.76, 9.0], [-6.94, 5.85, 8.91], [-9.65, 7.74, 10.92], [-8.27, 1.89, 10.92], [-8.28, 5.8, 10.91], [-9.68, 3.88, 10.97], [-6.92, 5.77, 12.85], [-11.07, 7.76, 12.89], [-0.0, 3.84, 12.89], [-6.92, 1.92, 12.92], [-9.68, 3.82, 14.81], [-8.3, 5.81, 14.85], [-8.3, 1.89, 14.85], [-9.68, 7.81, 14.88], [-6.92, 1.87, 16.77], [-0.0, 3.86, 16.81], [-11.07, 7.78, 16.81], [-6.92, 5.86, 16.84], [-9.68, 7.76, 18.74], [-8.3, 1.91, 18.77], [-8.3, 5.83, 18.77], [-9.68, 3.91, 18.8], [-6.92, 5.81, 20.7], [-11.07, 7.8, 20.73], [-0.0, 3.88, 20.73], [-6.92, 1.96, 20.76], [-9.68, 3.86, 22.66], [-8.3, 5.85, 22.69], [-8.3, 1.93, 22.69], [-9.68, 0.0, 22.73], [-6.93, 1.91, 24.63], [-11.02, 3.88, 24.65], [-11.01, 7.8, 24.68], [-6.93, 5.88, 24.74], [-9.68, 7.75, 26.74], [-8.34, 1.94, 26.63], [-8.25, 5.85, 26.74], [-9.68, 3.99, 26.72], [-6.6, 5.73, 28.57], [-10.92, 7.81, 28.87], [-11.02, 4.01, 28.65], [-6.46, 1.91, 28.15], [-3.92, 7.26, 50.87], [-3.38, 1.87, 50.28], [-3.03, 2.9, 49.46], [-3.99, 0.46, 49.87], [-5.49, 0.85, 49.4], [-0.33, 6.02, 48.63], [-3.24, 0.26, 48.51], [-3.63, 5.79, 48.09], [-3.2, 7.08, 47.52], [-0.4, 7.08, 47.49], [-1.83, 7.03, 46.96], [-4.11, 7.34, 46.4], [-3.14, 4.13, 46.34], [-3.62, 1.86, 45.87], [-3.17, 3.13, 45.27], [-4.1, 0.53, 45.27], [-5.52, 0.51, 44.66], [-0.45, 6.06, 44.22], [-3.11, 0.22, 44.15], [-3.59, 5.78, 43.69], [-3.17, 7.06, 43.09], [-0.42, 7.08, 43.09], [-1.83, 7.05, 42.49], [-4.13, 7.36, 42.05], [-3.11, 4.14, 41.98], [-3.59, 1.86, 41.52], [-3.17, 3.14, 40.92], [-4.11, 0.55, 40.92], [-5.52, 0.51, 40.32], [-0.45, 6.06, 39.88], [-3.11, 0.22, 39.81], [-3.59, 5.78, 39.35], [-3.17, 7.06, 38.75], [-0.42, 7.08, 38.75], [-1.83, 7.05, 38.15], [-4.13, 7.36, 37.71], [-3.11, 4.14, 37.64], [-3.59, 1.86, 37.18], [-3.15, 3.13, 36.6], [-4.09, 0.54, 36.59], [-5.5, 0.53, 35.97], [-0.45, 6.03, 35.53], [-3.09, 0.19, 35.48], [-3.54, 5.76, 34.91], [-3.15, 7.09, 34.38], [-0.43, 7.05, 34.41], [-1.82, 7.08, 33.77], [-4.13, 7.47, 33.4], [-3.11, 4.02, 33.23], [-3.96, 1.94, 32.49], [-3.0, 2.9, 32.42], [-4.06, 0.4, 32.06], [-5.59, 0.24, 31.64], [-3.08, 7.83, 31.07], [-7.61, 4.64, 50.87], [-7.07, 7.1, 50.28], [-6.72, 0.29, 49.46], [-7.68, 5.69, 49.87], [-9.17, 6.08, 49.4], [-4.02, 3.4, 48.63], [-6.93, 5.49, 48.51], [-7.31, 3.17, 48.09], [-6.89, 4.46, 47.52], [-4.09, 4.46, 47.49], [-5.52, 4.41, 46.96], [-7.8, 4.73, 46.4], [-6.82, 1.51, 46.34], [-7.31, 7.09, 45.87], [-6.86, 0.52, 45.27], [-7.79, 5.76, 45.27], [-9.21, 5.74, 44.66], [-4.13, 3.44, 44.22], [-6.8, 5.45, 44.15], [-7.28, 3.17, 43.69], [-6.85, 4.44, 43.09], [-4.11, 4.47, 43.09], [-5.52, 4.43, 42.49], [-7.82, 4.75, 42.05], [-6.8, 1.53, 41.98], [-7.28, 7.09, 41.52], [-6.85, 0.52, 40.92], [-7.79, 5.78, 40.92], [-9.21, 5.74, 40.32], [-4.13, 3.44, 39.88], [-6.8, 5.45, 39.81], [-7.28, 3.17, 39.35], [-6.85, 4.44, 38.75], [-4.11, 4.47, 38.75], [-5.52, 4.43, 38.15], [-7.82, 4.75, 37.71], [-6.8, 1.53, 37.64], [-7.28, 7.09, 37.18], [-6.83, 0.53, 36.59], [-7.79, 5.77, 36.57], [-9.21, 5.75, 35.97], [-4.11, 3.42, 35.51], [-6.87, 5.47, 35.36], [-7.34, 3.24, 34.77], [-6.84, 4.53, 34.24], [-4.08, 4.44, 34.38], [-5.47, 4.48, 33.74], [-7.67, 4.9, 33.08], [-6.85, 1.42, 33.22], [-7.74, 7.26, 32.32], [-6.72, 0.33, 32.39], [-7.9, 5.76, 31.83], [-9.42, 5.54, 31.53], [-7.15, 5.49, 30.58], [-0.23, 2.03, 50.87], [-10.76, 4.48, 50.28], [-10.41, 5.52, 49.46], [-0.3, 3.07, 49.87], [-1.8, 3.46, 49.4], [-7.71, 0.79, 48.63], [-10.62, 2.88, 48.51], [-11.0, 0.56, 48.09], [-10.58, 1.85, 47.52], [-7.77, 1.85, 47.49], [-9.2, 1.8, 46.96], [-0.43, 2.11, 46.4], [-10.51, 6.74, 46.34], [-11.0, 4.48, 45.87], [-10.55, 5.74, 45.27], [-0.42, 3.15, 45.27], [-1.83, 3.12, 44.66], [-7.82, 0.83, 44.22], [-10.49, 2.83, 44.15], [-10.97, 0.56, 43.69], [-10.54, 1.83, 43.09], [-7.79, 1.85, 43.09], [-9.21, 1.82, 42.49], [-0.45, 2.13, 42.05], [-10.49, 6.76, 41.98], [-10.97, 4.48, 41.52], [-10.54, 5.75, 40.92], [-0.42, 3.16, 40.92], [-1.83, 3.12, 40.32], [-7.82, 0.83, 39.88], [-10.49, 2.83, 39.81], [-10.97, 0.56, 39.35], [-10.54, 1.83, 38.75], [-7.79, 1.85, 38.75], [-9.21, 1.82, 38.15], [-0.45, 2.13, 37.71], [-10.49, 6.76, 37.64], [-10.97, 4.48, 37.18], [-10.54, 5.75, 36.6], [-0.4, 3.16, 36.59], [-1.81, 3.14, 35.97], [-7.79, 0.88, 35.51], [-10.47, 2.8, 35.48], [-10.94, 0.52, 34.94], [-10.56, 1.84, 34.4], [-7.83, 1.86, 34.35], [-9.23, 1.82, 33.75], [-0.51, 2.23, 33.44], [-10.54, 6.62, 33.25], [-0.3, 4.52, 32.5], [-10.47, 5.53, 32.42], [-0.4, 2.96, 32.08], [-1.9, 2.84, 31.59], [-10.45, 2.49, 31.15]], "relaxed_positions_A": [[-3.71, 3.82, 7.41], [-2.58, 5.83, 6.73], [-2.62, 1.84, 6.85], [-3.8, 7.78, 7.44], [-1.37, 1.84, 8.87], [-5.54, 3.85, 8.96], [-5.54, 7.76, 9.0], [-1.41, 5.85, 8.91], [-4.12, 7.74, 10.92], [-2.74, 1.89, 10.92], [-2.75, 5.8, 10.91], [-4.15, 3.88, 10.97], [-1.38, 5.77, 12.85], [-5.53, 7.76, 12.89], [-5.53, 3.84, 12.89], [-1.38, 1.92, 12.92], [-4.15, 3.82, 14.81], [-2.77, 5.81, 14.85], [-2.77, 1.89, 14.85], [-4.15, 7.81, 14.88], [-1.38, 1.87, 16.77], [-5.53, 3.86, 16.81], [-5.53, 7.78, 16.81], [-1.38, 5.86, 16.84], [-4.15, 7.76, 18.74], [-2.77, 1.91, 18.77], [-2.77, 5.83, 18.77], [-4.15, 3.91, 18.8], [-1.38, 5.81, 20.7], [-5.53, 7.8, 20.73], [-5.53, 3.88, 20.73], [-1.38, 1.96, 20.76], [-4.15, 3.86, 22.66], [-2.77, 5.85, 22.69], [-2.77, 1.93, 22.69], [-4.15, 0.0, 22.73], [-1.38, 1.89, 24.61], [-5.51, 3.88, 24.67], [-5.53, 7.83, 24.66], [-1.35, 5.89, 24.65], [-4.2, 7.78, 26.63], [-2.76, 1.91, 26.62], [-2.8, 5.88, 26.55], [-4.13, 3.92, 26.71], [-1.08, 5.89, 28.1], [-5.34, 7.77, 28.8], [-5.35, 3.89, 28.74], [-0.94, 1.98, 28.21], [-9.24, 3.82, 7.41], [-8.11, 5.83, 6.73], [-8.15, 1.84, 6.85], [-9.33, 7.78, 7.44], [-6.9, 1.84, 8.87], [-0.01, 3.85, 8.96], [-0.0, 7.76, 9.0], [-6.94, 5.85, 8.91], [-9.65, 7.74, 10.92], [-8.27, 1.89, 10.92], [-8.28, 5.8, 10.91], [-9.68, 3.88, 10.97], [-6.92, 5.77, 12.85], [-11.07, 7.76, 12.89], [0.0, 3.84, 12.89], [-6.92, 1.92, 12.92], [-9.68, 3.82, 14.81], [-8.3, 5.81, 14.85], [-8.3, 1.89, 14.85], [-9.68, 7.81, 14.88], [-6.92, 1.87, 16.77], [0.0, 3.86, 16.81], [-11.07, 7.78, 16.81], [-6.92, 5.86, 16.84], [-9.68, 7.76, 18.74], [-8.3, 1.91, 18.77], [-8.3, 5.83, 18.77], [-9.68, 3.91, 18.8], [-6.92, 5.81, 20.7], [-11.07, 7.8, 20.73], [0.0, 3.88, 20.73], [-6.92, 1.96, 20.76], [-9.68, 3.86, 22.66], [-8.3, 5.85, 22.69], [-8.3, 1.93, 22.69], [-9.68, 0.0, 22.73], [-6.93, 1.9, 24.61], [-11.04, 3.88, 24.67], [-11.04, 7.82, 24.68], [-6.9, 5.89, 24.67], [-9.71, 7.77, 26.69], [-8.33, 1.93, 26.63], [-8.29, 5.86, 26.62], [-9.69, 3.96, 26.71], [-6.57, 5.79, 28.2], [-10.89, 7.79, 28.88], [-10.96, 4.0, 28.71], [-6.47, 1.94, 28.15], [-3.94, 7.27, 51.18], [-3.4, 1.88, 50.6], [-3.04, 2.91, 49.78], [-4.0, 0.47, 50.19], [-5.5, 0.86, 49.72], [-0.35, 6.03, 48.95], [-3.26, 0.27, 48.83], [-3.64, 5.8, 48.41], [-3.21, 7.09, 47.84], [-0.41, 7.09, 47.81], [-1.84, 7.04, 47.28], [-4.13, 7.36, 46.71], [-3.15, 4.14, 46.66], [-3.64, 1.88, 46.18], [-3.19, 3.14, 45.58], [-4.12, 0.55, 45.59], [-5.53, 0.52, 44.97], [-0.46, 6.07, 44.54], [-3.13, 0.23, 44.46], [-3.61, 5.8, 44.01], [-3.18, 7.07, 43.41], [-0.43, 7.1, 43.41], [-1.84, 7.06, 42.8], [-4.15, 7.38, 42.37], [-3.13, 4.16, 42.29], [-3.61, 1.88, 41.84], [-3.18, 3.15, 41.24], [-4.12, 0.56, 41.24], [-5.53, 0.52, 40.63], [-0.46, 6.07, 40.2], [-3.13, 0.23, 40.12], [-3.61, 5.8, 39.67], [-3.18, 7.07, 39.07], [-0.43, 7.1, 39.07], [-1.84, 7.06, 38.46], [-4.15, 7.38, 38.03], [-3.13, 4.16, 37.95], [-3.61, 1.88, 37.5], [-3.17, 3.15, 36.89], [-4.1, 0.55, 36.89], [-5.52, 0.54, 36.28], [-0.44, 6.06, 35.83], [-3.11, 0.2, 35.78], [-3.59, 5.78, 35.21], [-3.18, 7.1, 34.66], [-0.44, 7.06, 34.68], [-1.83, 7.09, 34.07], [-4.15, 7.49, 33.69], [-3.14, 4.04, 33.53], [-3.97, 1.96, 32.79], [-3.01, 2.92, 32.7], [-4.09, 0.42, 32.33], [-5.61, 0.29, 31.92], [-3.09, 7.87, 31.36], [-7.62, 4.66, 51.18], [-7.09, 7.11, 50.6], [-6.73, 0.3, 49.78], [-7.69, 5.7, 50.19], [-9.19, 6.09, 49.72], [-4.04, 3.42, 48.95], [-6.95, 5.5, 48.83], [-7.33, 3.19, 48.41], [-6.9, 4.48, 47.84], [-4.1, 4.48, 47.81], [-5.53, 4.43, 47.28], [-7.82, 4.74, 46.71], [-6.84, 1.53, 46.66], [-7.32, 7.11, 46.18], [-6.88, 0.53, 45.58], [-7.81, 5.78, 45.59], [-9.22, 5.75, 44.97], [-4.15, 3.45, 44.54], [-6.82, 5.46, 44.46], [-7.3, 3.18, 44.01], [-6.87, 4.46, 43.41], [-4.12, 4.48, 43.41], [-5.53, 4.44, 42.8], [-7.84, 4.76, 42.37], [-6.82, 1.54, 42.29], [-7.3, 7.11, 41.84], [-6.87, 0.53, 41.24], [-7.81, 5.79, 41.24], [-9.22, 5.75, 40.63], [-4.15, 3.45, 40.2], [-6.82, 5.46, 40.12], [-7.3, 3.18, 39.67], [-6.87, 4.46, 39.07], [-4.12, 4.48, 39.07], [-5.53, 4.44, 38.46], [-7.84, 4.76, 38.03], [-6.82, 1.54, 37.95], [-7.3, 7.11, 37.5], [-6.86, 0.54, 36.89], [-7.8, 5.78, 36.88], [-9.21, 5.77, 36.28], [-4.12, 3.45, 35.82], [-6.82, 5.45, 35.75], [-7.3, 3.2, 35.2], [-6.87, 4.5, 34.62], [-4.11, 4.45, 34.67], [-5.51, 4.47, 34.07], [-7.81, 4.87, 33.61], [-6.85, 1.44, 33.54], [-7.67, 7.21, 32.81], [-6.71, 0.32, 32.73], [-7.81, 5.69, 32.28], [-9.32, 5.54, 31.88], [-6.87, 5.35, 31.23], [-0.25, 2.04, 51.18], [-10.77, 4.5, 50.6], [-10.42, 5.53, 49.78], [-0.32, 3.09, 50.19], [-1.81, 3.47, 49.72], [-7.73, 0.8, 48.95], [-10.64, 2.89, 48.83], [-11.02, 0.57, 48.41], [-10.59, 1.86, 47.84], [-7.79, 1.86, 47.81], [-9.22, 1.81, 47.28], [-0.44, 2.13, 46.71], [-10.53, 6.76, 46.66], [-11.01, 4.49, 46.18], [-10.57, 5.76, 45.58], [-0.43, 3.16, 45.59], [-1.84, 3.14, 44.97], [-7.84, 0.84, 44.54], [-10.51, 2.85, 44.46], [-10.99, 0.57, 44.01], [-10.56, 1.84, 43.41], [-7.81, 1.87, 43.41], [-9.22, 1.83, 42.8], [-0.46, 2.15, 42.37], [-10.51, 6.77, 42.29], [-10.99, 4.49, 41.84], [-10.56, 5.76, 41.24], [-0.43, 3.17, 41.24], [-1.84, 3.14, 40.63], [-7.84, 0.84, 40.2], [-10.51, 2.85, 40.12], [-10.99, 0.57, 39.67], [-10.56, 1.84, 39.07], [-7.81, 1.87, 39.07], [-9.22, 1.83, 38.46], [-0.46, 2.15, 38.03], [-10.51, 6.77, 37.95], [-10.99, 4.49, 37.5], [-10.55, 5.77, 36.89], [-0.42, 3.17, 36.89], [-1.83, 3.15, 36.28], [-7.81, 0.85, 35.83], [-10.48, 2.81, 35.79], [-10.97, 0.55, 35.21], [-10.57, 1.87, 34.67], [-7.82, 1.86, 34.68], [-9.22, 1.86, 34.08], [-0.5, 2.29, 33.73], [-10.54, 6.63, 33.54], [-0.28, 4.56, 32.76], [-10.41, 5.54, 32.69], [-0.4, 3.0, 32.34], [-1.92, 2.88, 31.89], [-10.46, 2.51, 31.43]], "largest_force_eV_per_A": 0.159}, "notes_on_the_results": {"warnings": ["BPO₄'s bare levels, and so the dipole, are those of its partly filled plane, and may be far from a real surface's. So may the line-up, where the crystals hardly bond."]}, "run_times": ["structure search with the learned potential PET-MAD and D3 (258 atoms): 906 s on 16 vCPUs (Intel Xeon).", "r²SCAN+rVV10 potentials and edges of a bulk crystal in our DFT code, 2 runs (4 to 6 atoms): 7 s each on 16 vCPUs (AMD EPYC, Intel Xeon).", "HSE06 band edges of a bulk crystal in our DFT code, 2 runs (4 to 6 atoms): 6 to 7 s each on 16 vCPUs (AMD EPYC).", "r²SCAN+rVV10 relaxation of a slab in our DFT code, 3 runs (96 to 258 atoms): 105 to 2,969 s each on 16 vCPUs (Intel Xeon).", "r²SCAN+rVV10 single point of a slab in our DFT code, 3 runs (96 to 258 atoms): 64 to 313 s each on 16 vCPUs (Intel Xeon)."]}